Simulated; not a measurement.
{"property": "nucleation of a metal on a surface: a small cluster, flat against heaped", "metal": "Bi", "atoms": 3, "substrate": "Ta(110)", "series": ["Bi clusters on Ta(110), by the number of atoms", "Clusters of 3 atoms on Ta(110), by the metal", "Clusters of 3 Bi atoms, by the substrate"], "slab": "The slab was cut from the bulk crystal, and its lowest 48 atoms are held. Its cell has 96 atoms.", "method": "Plane-wave PAW DFT, with a dipole correction, a 3×3 k-mesh and 0.15 eV of Gaussian smearing, from which the energies are extrapolated to none. r²SCAN+rVV10 (cutoff 450 eV) chose the structures. RPBE (420 eV) and PBEsol (420 eV) relaxed those again wherever they give a value, with no wider search. Each of these has its own lattice constant. In the DFT code each final energy had a search for lower electronic states with collinear spins, which doesn't try every magnetic order. There is no spin–orbit, zero-point or thermal term, and no vibrations were calculated. The free atom is in each method's lowest state, which needn't be the real atom's.", "search": "The learned potentials PET-MAD-S v1.6.0 and PET-OMat-S v1.0.0 (with D3) relaxed 200 random, grown and altered starts, and any that split or came within 4.3 Å of its periodic image was dropped. r²SCAN+rVV10 at 450 eV on a 2×2 k-mesh shifted off Γ began to relax 9 of their low structures, and went on with 4, of which 1 had the full settings. A potential also chose some of the relaxations' steps, but every structure here ends on DFT's own forces (at most 0.06 eV/Å, or 0.08 in the other relaxed methods).", "definitions": "A cluster is heaped if an atom sits on top of others, or stands over 1.2 Å above one and clearly further from the slab, so an upright one counts. Any other is called flat, and can be tilted, puckered or even three-dimensional. Either may be a saddle. One under which a bond of the slab has parted counts apart, as reacted. Reactions, alloying and defects weren't searched for. But for their difference, the energies are of the lower of flat and heaped, and a positive binding is a gain.", "known_errors": "This method missed our own marks against measurements. In r²SCAN+rVV10, dimers' binding on metals had a median error of 47% (0.09 eV; always guessing the measured median gives 34%), too strong in 6 of 14, with the right sign in 10 of 11 changes over 0.1 eV. Lone atoms' binding, nearly all on metals, had a median error of 26% (0.53 eV; always guessing the measured median gives 15%), too strong in 21 of 26, with the right sign in 48 of 62 changes over 0.1 eV. Whether the flat cluster of six is the lower gave the observed wetting in 50 of 59 pairs, and wrongly said 'wets' in 9 and 'does not wet' in 0, while guessing that metals alone are wetted gets 50. No nitride, silica or passivated face was among these. A search of twice the effort from another seed, on 25 random pairs of this sort, ended over 0.1 eV lower for 8 of 129 structures and as much higher for 1 (by at most 1.2 eV, or 11% of that one's binding against free atoms). It found 6 forms that the first hadn't, and missed 3. With a denser mesh (and a metal one layer thicker) or a wider sheet, the binding per atom of 12 clusters of four against free atoms moved by at most 0.09 eV (2%). Heaped less flat moved by at most 0.11 eV (10% of its mean size), but for one case whose new search missed the lowest heap, by 2.0 eV.", "energies_eV": {"binding per atom, against lone adatoms": {"r²SCAN+rVV10": 0.05, "RPBE": 0.03, "PBEsol": 0.08}, "binding of the last atom, against a lone adatom": {"r²SCAN+rVV10": 0.1, "RPBE": 0.05, "PBEsol": 0.13}, "binding per atom, against free atoms": {"r²SCAN+rVV10": 4.29, "RPBE": 3.64, "PBEsol": 4.5}}, "agreement_on_the_sign": {"binding per atom, against lone adatoms": "too close to tell, as a value is within 0.04 eV of zero"}, "forms_not_found": {"heaped": "Of the heaped structures that r²SCAN+rVV10 followed, 1 became flat."}, "structures_in_r²SCAN+rVV10": {"surface_cell_ang": [[11.41, -8.07], [7.61, 10.76]], "flat": {"shape": "planar", "raised_atoms": 0, "distances_between_neighbours_ang": [3.22, 3.22], "each_atom's_nearest_in_the_slab_ang": ["Ta 2.87, Ta 3.05", "Ta 2.85, Ta 2.96, Ta 3.21", "Ta 2.85, Ta 2.96, Ta 3.21"], "heights_over_the_clean_slab's_highest_atom_but_H_ang": [2.45, 2.36, 2.36], "largest_move_of_a_slab_atom_but_H_ang": 0.15, "bader_charge_e": -1.16, "atoms'_Hirshfeld_moments_muB": [0.0, 0.0, 0.0], "moment_of_the_cell_muB": 0.0, "work_function_eV": 4.77, "binding_within_the_cluster_lifted_off_and_frozen_eV": 2.84, "binding_of_that_frozen_cluster_to_the_slab_eV": 10.04, "distance_to_its_periodic_image_ang": 9.1, "atoms_from_its_middle_ang": ["Bi 0.80 1.14 0.06", "Bi -2.40 0.84 -0.03", "Bi 1.60 -1.98 -0.03"], "nearest_slab_atoms_ang": ["Ta 0.57 -3.23 -2.38", "Ta -3.24 -0.54 -2.38", "Ta 1.66 2.35 -2.39", "Ta 2.58 -0.38 -2.32", "Ta -1.22 2.31 -2.32", "Ta -0.35 -0.50 -2.25", "Ta 3.48 -3.13 -2.35", "Ta -4.11 2.24 -2.35"]}}, "lone_adatom": {"binding_against_the_free_atom_eV": {"r²SCAN+rVV10": 4.24, "RPBE": 3.61, "PBEsol": 4.42}, "in_r²SCAN+rVV10": {"each_atom's_nearest_in_the_slab_ang": ["Ta 2.86, Ta 2.86, Ta 3.20, Ta 3.24"], "heights_over_the_clean_slab's_highest_atom_but_H_ang": [2.27], "largest_move_of_a_slab_atom_but_H_ang": 0.12, "bader_charge_e": -0.52, "atoms'_Hirshfeld_moments_muB": [0.0], "moment_of_the_cell_muB": 0.0, "work_function_eV": 4.94}}, "free_atom's_unpaired_electrons": {"r²SCAN+rVV10": 3.0, "RPBE": 3.0, "PBEsol": 3.0}, "clean_slab_in_r²SCAN+rVV10": {"work_function_eV": 4.99}, "other_runs": "Those of the lone adatom, the clean slab and the other references are in this pair's record of two atoms, and each smaller cluster's in its own.", "run_times": ["search for a cluster's structures on the learned potential PET-MAD-S v1.6.0 (99 atoms): 330 s on 8 vCPUs (Intel Xeon).", "search for a cluster's structures on the learned potential PET-OMat-S v1.0.0 (99 atoms): 176 s on 8 vCPUs (Intel Xeon).", "r²SCAN+rVV10 points of a first look at a cluster (first steps chosen on PET-MAD-S v1.6.0, corrected to them), in the DFT code, 5 runs (99 atoms): 356 to 1,860 s each on 8 vCPUs (AMD EPYC, Intel Xeon).", "r²SCAN+rVV10 points of a first look at a cluster (first steps chosen on PET-OMat-S v1.0.0, corrected to them), in the DFT code, 4 runs (99 atoms): 490 to 808 s each on 8 vCPUs (AMD EPYC, AMD EPYC 9755, Intel Xeon).", "r²SCAN+rVV10 points that relax a cluster (first steps chosen on PET-MAD-S v1.6.0, corrected to them), in the DFT code (99 atoms): 5,450 s on 8 vCPUs (Intel Xeon).", "r²SCAN+rVV10 points that relax a cluster, with the search for lower states (first steps chosen on PET-MAD-S v1.6.0, corrected to them), in the DFT code (99 atoms): 2,364 s on 32 vCPUs (Intel Xeon).", "RPBE points that relax a cluster, with the search for lower states (first steps chosen on PET-MAD-S v1.6.0, corrected to them), in the DFT code (99 atoms): 1,228 s on 32 vCPUs (AMD EPYC 9755).", "PBEsol points that relax a cluster, with the search for lower states (first steps chosen on PET-MAD-S v1.6.0, corrected to them), in the DFT code (99 atoms): 598 s on 32 vCPUs (AMD EPYC).", "r²SCAN+rVV10 single points of a cluster lifted off its slab, with the search for lower states, in the DFT code (3 atoms): 90 s on 8 vCPUs (AMD EPYC 9755)."]}